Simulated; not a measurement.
{"formula": "CaSi2O5", "space_group": "C2/c", "property": "lattice thermal conductivity", "of": {"temperature_K": 600}, "method": {"name": "the phonons' Boltzmann equation with three-phonon, four-phonon and isotope scattering, and wave-like tunnelling between branches, on forces from r²SCAN", "program": "The DFT code, phono3py 4.13 and FourPhonon 1.3, with our own scripts for the force constants", "known_error": "In our test of r²SCAN near 300 K on 44 crystals that are bonded in three dimensions, it lay typically 13% above single crystals' measured values and 50% above polycrystals', and one in ten was off by a factor of 2."}, "notes": ["The crystal is taken as perfectly ordered, and any mixing of its elements on one kind of site, as in a solid solution, would usually lower the conductivity, and greatly if their masses differ widely.", "The conductivity is a mean over directions, for the perfect lattice as it is at 0 K, whether or not that survives to this temperature.", "The force constants were fitted to the forces in 86 randomly displaced supercells, with Born charges found by perturbation theory with r²SCAN.", "The strongest bonds set the cubic forces' share, which says little of a loosely held atom.", "The carriers' medians are weighted by the heat that each mode carries, and that of the free path needn't be the product of the other two. These medians follow whichever modes still carry the heat, so more scattering can raise them.", "Branches are counted from the lowest at each wavevector.", "The phonons' mesh has 490 wavevectors, and a listed mode's share of the heat is that of all its equivalent wavevectors together. The modes nearest Γ also stand for the longer waves that the mesh misses, so their shares, and those of the lowest frequencies, depend on the mesh.", "Tunnelling between branches is in the conductivity, and is left out of the shares of the heat and of the medians.", "An element's sites are numbered in the order in which the structure lists them.", "Wavevectors q are in the reciprocal axes of the conventional cell.", "The remaining notes are on the crystal's structure and ground state.", "The gap in r²SCAN is typically 20 to 30% too narrow, by our tests."], "structure": {"cell": {"a": 6.355, "b": 8.393, "c": 6.561, "beta": 113.35}, "sites": [["Ca", "4e", 0, 0.3286, 0.25], ["Si", "4a", 0, 0, 0], ["Si", "4e", 0, 0.6858, 0.25], ["O", "4e", 0, 0.0593, 0.25], ["O", "8f", 0.0958, 0.2003, 0.6037], ["O", "8f", 0.1977, 0.4332, 0.9129]], "relaxed_in": "r²SCAN", "starting_structure": "a guess, made by putting other elements into another crystal's structure, and relaxing or resizing it with learned potentials"}, "values": {"conductivity_W_per_m_K": 5.8, "conductivity_by_axis_W_per_m_K": {"a": 5.1, "b": 5.4, "c": 6.3}, "principal_conductivities_W_per_m_K": [5.1, 5.4, 6.9], "isotopically_pure_conductivity_W_per_m_K": 5.8, "conductivity_in_100_nm_grains_W_per_m_K": 4.8, "conductivity_by_axis_within_one_100_nm_grain_W_per_m_K": {"a": 4.3, "b": 4.7, "c": 5.0}, "frequency_below_which_heat_is_carried_in_100_nm_grains_cm-1": {"50%": 141, "90%": 535}, "percent_of_heat_by_the_lowest_three_branches_in_100_nm_grains": 54, "lattice_thermal_diffusivity_mm2_per_s": 1.6, "isochoric_heat_capacity_MJ_per_m3_K": 3.59, "heat_carriers": {"median_free_path_nm": 11, "median_speed_km_per_s": 4.7, "median_lifetime_ps": 2.1, "percent_of_heat_capacity_that_carries_half_the_heat": 0.91}, "frequency_below_which_heat_is_carried_cm-1": {"50%": 109, "90%": 477}, "percent_of_heat_by_frequency_cm-1": {"0 to 100": 46, "100 to 200": 27, "200 to 300": 10, "300 to 400": 5, "400 to 500": 3, "500 to 600": 3, "600 to 700": 3, "over 700": 3}, "percent_of_heat_by_branch": {"1": 19, "2": 21, "3": 23, "4": 5, "5": 5, "6": 2, "7 to 48": 25}, "modes_that_carry_the_most_heat": [{"branch": 3, "at": "q = (0, 0, 1/7)", "equivalent_wavevectors": 2, "frequency_cm-1": 79, "speed_km_per_s": 9.5, "lifetime_ps": 19, "percent_of_heat": 6.7}, {"branch": 3, "at": "q = (0, 1/5, 0)", "equivalent_wavevectors": 2, "frequency_cm-1": 85, "speed_km_per_s": 11, "lifetime_ps": 7.6, "percent_of_heat": 3.5}, {"branch": 2, "at": "q = (0, 1/5, 1/7)", "equivalent_wavevectors": 4, "frequency_cm-1": 68, "speed_km_per_s": 6.0, "lifetime_ps": 11, "percent_of_heat": 2.6}, {"branch": 1, "at": "q = (1/7, 0, 0)", "equivalent_wavevectors": 2, "frequency_cm-1": 37, "speed_km_per_s": 4.6, "lifetime_ps": 31, "percent_of_heat": 2.5}, {"branch": 3, "at": "q = (1/7, 0, −1/7)", "equivalent_wavevectors": 2, "frequency_cm-1": 70, "speed_km_per_s": 8.1, "lifetime_ps": 9.2, "percent_of_heat": 2.4}, {"branch": 2, "at": "q = (1/7, 1/5, −1/7)", "equivalent_wavevectors": 4, "frequency_cm-1": 66, "speed_km_per_s": 6.6, "lifetime_ps": 6.1, "percent_of_heat": 1.8}, {"branch": 1, "at": "q = (1/7, 0, −1/7)", "equivalent_wavevectors": 2, "frequency_cm-1": 34, "speed_km_per_s": 4.9, "lifetime_ps": 16, "percent_of_heat": 1.5}, {"branch": 3, "at": "q = (1/7, 1/5, −1/7)", "equivalent_wavevectors": 4, "frequency_cm-1": 94, "speed_km_per_s": 7.7, "lifetime_ps": 3.3, "percent_of_heat": 1.3}], "heat_capacity_weighted_anharmonic_linewidth_percent_of_frequency": 2.9, "cubic_forces_at_classical_thermal_displacements_percent_of_harmonic": 17, "four_phonon_percent_of_heat_carrying_phonons_scattering": 8, "tunnelling_percent_of_conductivity": 17}, "ground_state": {"method": "r²SCAN", "program": "dft", "energy_above_hull_meV_per_atom": 61, "magnetic_order": "none"}, "notes_on_the_results": {"notes": ["The direction of the lowest principal value lies 11° from a.", "The conductivity would be 7% higher without four-phonon scattering, and unchanged in the relaxation-time approximation.", "Our own correction for the longest sound waves, which phono3py's mesh samples poorly, gives 12% of the conductivity.", "The grains' walls are taken to scatter every phonon. The conductivity in grains includes 0.99 W/(m K) of tunnelling, which was calculated again with the walls' scattering added to the modes' widths. The values by axis within one grain include tunnelling.", "Tunnelling isn't calculated again for the mean values without four-phonon scattering and with one isotope of each element, but is held at 0.99 W/(m K).", "By the fitted force constants, the lowest optical mode at Γ is 115 cm⁻¹, with 73% of its kinetic energy on Ca and 22% on O (12% on O2); and the lowest mode of the waves that double the cell, at q = (1/2, 1/2, 0), is 97 cm⁻¹, moving the atoms mostly along c, with 49% of its kinetic energy on Ca, 31% on O (16% on O2) and 20% on Si (12% on Si1). A mode can be low because its atoms are heavy, so these shares needn't show which atom is held most loosely.", "A separate calculation of its harmonic spectrum, by frozen waves, found no imaginary mode at its own wavevectors.", "The remaining notes are on the crystal's structure and ground state.", "The crystal's relaxation began in space group P-1 with 16 atoms in the primitive cell, and ended within 0.03 Å of the higher symmetry of space group C2/c."]}, "run_times": {"this_property": ["Drawing of randomly displaced supercells: 2 s on 4 vCPUs (Intel Xeon).", "r²SCAN single point, 60 runs: from 5 s (64 atoms, 2×2×2 k-mesh) to 13 s (80 atoms, 12 k-points) on 16 vCPUs (AMD EPYC), summing to 8.0 min.", "r²SCAN single point, 30 runs: from 10 s (48 atoms, 2×2×2 k-mesh) to 24 s (48 atoms, 12 k-points) on 4 vCPUs (AMD EPYC), summing to 8.4 min.", "r²SCAN DFPT permittivity and Born charges with their ground state (16 atoms, 72 k-points, further k-points of its own for the field's response): 16 s on 16 vCPUs (AMD EPYC).", "phono3py and FourPhonon, phonon Boltzmann transport with three-phonon scattering and randomly sampled four-phonon processes, after a fit of force constants to given forces (16 atoms, 490 three-phonon q-points): 10 min on 16 vCPUs (AMD EPYC).", "Together these used 5.5 vCPU-hours."]}}